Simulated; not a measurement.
{"formula": "ZnAt2", "space_group": "P4_2/nmc", "property": "relaxed structure and formation energy", "method": {"name": "r²SCAN+rVV10", "program": "our DFT code", "known_error": "On layered crystals in our tests, it missed measured formation enthalpies by 0.08 eV per atom and volumes by 1.9% on average."}, "notes": ["A learned potential took the relaxation's first steps, and DFT finished it. No distortion of lower symmetry was looked for, except any that an order of spins or orbitals brings, so the crystal may be unstable against one.", "The values with spin–orbit coupling rest on a further run, with no atom moved. All the others leave it out. In our tests on six compounds, our DFT code and VASP differed by 0.01 eV per atom on average in the coupling's effect on the formation energy.", "The hull is built from a list of measured and predicted phases of these elements, in the same method. Most of those were relaxed by a learned potential and then loosely by DFT, which in a few left the potential's cell as it was.", "Nearly all the compounds of At from which the hull is built are copies of like elements' compounds, so a missing competing phase is likelier than usual.", "Spin–orbit coupling, left out unless a result names it, is strong in At. In our r²SCAN tests it raised four astatides' formation energies by 0.2 eV per At atom, lowered KAtF₄'s by as much, and narrowed the astatides' gaps by up to 0.9 eV.", "Astatine has no stable isotope, so this crystal is radioactive.", "The gap in r²SCAN+rVV10 is typically 20 to 30% too narrow, by our tests.", "With spin–orbit coupling a gap in r²SCAN+rVV10 is usually too narrow, so it needn't be nearer the real one than the gap without."], "structure": {"origin_choice": 2, "cell": {"a": 4.265, "c": 12.774}, "sites": [["Zn", "2a", 0.75, 0.25, 0.75], ["At", "4d", 0.25, 0.25, 0.1184]], "relaxed_in": "r²SCAN+rVV10", "before_relaxation": {"source": "a guess, made by putting other elements into another crystal's structure, with its cell estimated from like compounds, by learned potentials and a fit to DFT's volumes", "space_group": "P4_2/nmc", "origin_choice": 2, "cell": {"a": 4.32, "c": 13.174}, "sites": [["Zn", "2a", 0.75, 0.25, 0.75], ["At", "4d", 0.25, 0.25, 0.1205]]}}, "values": {"formation_energy_eV_per_atom": -0.458, "energy_above_hull_meV_per_atom": 0, "band_gap_eV": 1.7, "gap_is_direct": true, "least_direct_gap_eV": 1.7, "density_g_per_cm3": 6.94, "volume_Å3_per_atom": 38.73, "magnetic_order": "none", "formation_energy_with_spin_orbit_eV_per_atom": -0.345, "band_gap_with_spin_orbit_eV": 0.87, "least_direct_gap_with_spin_orbit_eV": 0.87, "dimensions_of_bonding": 2, "is_polar": false, "nearest_neighbours_Å": {"Zn–At": 2.72}, "neighbours": {"Zn": "4 At at 2.72 Å [ZnAt₄ tetrahedron, angles 103 to 113°]", "At": "2 Zn at 2.72 Å (103° apart)"}, "lowest_mixture_of_other_formulas": [{"formula": "ZnAt4", "space_group": "C2/m", "share_of_atoms": 0.833, "formation_energy_eV_per_atom": -0.167, "structure_is_by_analogy": true}, {"formula": "Zn", "share_of_atoms": 0.167}], "energy_above_that_mixture_meV_per_atom": -319}, "notes_on_the_results": {"notes": ["The strongest bonds, judged by their lengths, form layers, and the shortest contact between those is At–At at 4.27 Å.", "The formation energy is relative to hcp Zn and solid At₂ (a calculated form, as the solid has never been made).", "Another structure of this formula, one built by analogy with a form of ZnCl₂, in space group I-42d, lies 2 meV per atom below the crystal, which counts as a tie, and its volume is about 4% larger.", "The relaxed crystal is itself among the listed phases, one built by analogy with a form of ZnCl₂.", "No moments survive from a start with parallel spins.", "The band gap is direct, at Γ."]}, "run_times": {"relaxation_and_ground_state": ["The learned potential PET-MAD, first guess at the structure, which DFT may not use (6 atoms): 11 s on 4 vCPUs (AMD EPYC).", "Our DFT code, r²SCAN+rVV10 single point, 2 runs (6 atoms): 12 s (32 k-points) and 35 s (36 k-points, spin-polarised) on 4 vCPUs (Intel Xeon).", "Our DFT code, r²SCAN+rVV10 relaxation, 2 runs (6 atoms): 2.7 min (144 k-points, 10 steps) and 4.4 min (36 k-points, 24 steps) on 4 vCPUs (Intel Xeon).", "Our DFT code, r²SCAN+rVV10 single point with band energies, 2 runs (6 atoms, 36 k-points): 13 s (bands at 10 k-points) and 22 s (bands at 40 k-points) on 4 vCPUs (Intel Xeon).", "Our DFT code, r²SCAN+rVV10+SOC single point with band energies (6 atoms, 32 k-points, bands at 10 k-points): 3.0 min on 4 vCPUs (Intel Xeon).", "Our DFT code, r²SCAN+rVV10+SOC single point with band energies (6 atoms, 32 k-points, with a search for the band edges over many further k-points): 2.6 min on 16 vCPUs (Intel Xeon).", "Together these used 89 vCPU-minutes."]}}